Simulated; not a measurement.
{"material": "P-3m1 SbTe(0001) on F-43m AlSb(110)", "family": "junctions of semiconductors and insulators", "design": {"substrate": "AlSb", "film": "SbTe", "fit": 1}, "method": "Our DFT code. r²SCAN+rVV10 with PAW at 480 eV and a dipole correction, on two stoichiometric slabs that meet at one interface, in vacuum. A metal's slab is about 12 Å thick, and another's about 18 to 22 Å, or less in the densest crystals. The learned potential PET-MAD, with D3, thins the strained film, relaxes each slab's far face, and searches the placings of a few stored endings. It moves a magnetic metal, and some other magnets, only as a whole, and those thin as a usual metal does. For up to three pairs of endings, DFT then relaxes up to 6 Å on each side of the interface, with the rest of the film rigid, and the same atoms of each slab alone. The values are those of the pair with the highest work of separation less the cost of its two cuts, which is the potential's less what the bare slabs gain in DFT. Band edges are the unstrained bulk crystals' in HSE06, plus spin–orbit shifts from r²SCAN in VASP where an element is as heavy as Cu (in a magnet, only with Se, Br, Te or I). They are lined up by the atoms' potentials in each slab's middle, and followed to the interface along any field there. Where a metal's carriers enter r²SCAN's own bands, they are read just behind the relaxed atoms. The crystals were relaxed once beforehand in VASP's r²SCAN+rVV10, and PET-MAD ranked their faces.", "check_against_measurements": {"summary": "The valence offsets were compared with published measurements on 103 pairs, whatever face was measured, and the conduction offsets on 40, many of them derived from measured gaps. They were 0.91 and 0.93 eV off (root mean square). Half of the valence offsets were within 0.38 eV, but 19 missed by over 1 eV, and the worst by 3.9 eV. Sorted afterwards, those with a face that is said to be made neutral by a partly filled plane, or with a warning of a field, did no better than predicting no change, and those with a gap of over 6 eV were about 1.2 eV off. The work and the dipole are unchecked. About a fifth of the library was added after this comparison: most of its magnets, ordered alloys and semimetals, every crystal of over 24 atoms, and those with Pr, Nd or a noble gas.", "properties": {"valence offset": {"bar": "missed, with a mean error in a change of 0.92 eV, against a bar of 0.35 and 1.76 for predicting no change", "least_change_taken_as_resolved": "0.95 eV"}, "conduction offset": {"bar": "missed, with a mean error in a change of 0.70 eV, against a bar of 0.35 and 1.42 for predicting no change", "least_change_taken_as_resolved": "0.95 eV"}}}, "known_limit": "Our DFT code often warns that a k-mesh, which is shifted off Γ, lacks the crystal's symmetry. For 107 bulk crystals with that warning, the HSE06 gaps were within 0.1 eV of VASP's. Its effect on the slabs is untested.", "no_result": "The band edges of bulk SbTe couldn't be calculated, so no DFT was run on the interface. The electrons did not reach self-consistency.", "run_times": ["r²SCAN+rVV10 potentials and edges of a bulk crystal in our DFT code, 2 runs (2 to 12 atoms): 6 to 8 s each on 16 vCPUs (AMD EPYC).", "HSE06 band edges of a bulk crystal in our DFT code, 2 runs (2 to 12 atoms): 15 to 38 s each on 16 vCPUs (AMD EPYC).", "structure search with the learned potential PET-MAD and D3 (252 atoms): 505 s on 16 vCPUs (AMD EPYC)."]}